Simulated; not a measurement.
{"series": "Paramagnetic pairs with vanadium (V, which isn't a vacancy) on a site of Si in 4H-SiC, at the charge 0", "what_changes": "its partner (a small v is a vacancy)", "about": "These values are gathered from the members' own records, and the series may have further members that aren't given here. A pair of members is compared in the methods that have both. The methods disagree on it if two put it in opposite orders, each by more than any stated margin, and it's otherwise too close to tell if one is within that margin. Signs are counted likewise. A percentage is null where the mean size is within the margin. Agreement between methods doesn't show that they're right.", "quantities": [{"quantity": "the principal hyperfine coupling of ¹³C, for the shell and along the axis where it's largest in HSE06, in MHz", "methods_and_checks": ["These are calculated by DFT in VASP, in HSE06, a dielectric-dependent PBE0, r²SCAN and PBEsol, all at HSE06's static structure, with no spin–orbit coupling. Even in the hybrids, a small isotropic part can be off by tens of per cent or more for that reason, as each record's tests on radicals show. Each cell has one k-point. For the same spin density a coupling goes as 1/S. Against measured couplings, HSE06's median error in size was 7% for nuclei other than transition-metal guests' own, which passed our check, and 39% for those, which missed it: d³ and d⁵ ions were too small, and the d⁷ and d⁸ ions of Co, Ni and Cu too large."], "members": [{"member": "As_Si, S = 1", "note": "on the hexagonal site of Si and the quasi-cubic site of Si", "HSE06": -16.2, "DD-PBE0": -15.5, "r²SCAN": -13.6, "PBEsol": -14.3}, {"member": "Be_Si, S = 1/2", "note": "on the hexagonal site of Si and the quasi-cubic site of Si", "HSE06": 168.0, "DD-PBE0": 153.0, "r²SCAN": 202.0, "PBEsol": 117.0}, {"member": "C_Si, S = 1/2", "note": "on the quasi-cubic site of Si and the quasi-cubic site of Si", "HSE06": -25.5, "DD-PBE0": -20.8, "r²SCAN": -21.9, "PBEsol": -14.9}, {"member": "C_i, S = 1/2", "note": "on the quasi-cubic site of Si", "HSE06": -36.0, "DD-PBE0": -31.4, "r²SCAN": -28.4, "PBEsol": -23.8}, {"member": "Cl_C, S = 1", "note": "on the quasi-cubic site of C and the quasi-cubic site of Si", "HSE06": -13.0, "DD-PBE0": -12.2, "r²SCAN": -11.2, "PBEsol": -11.1}, {"member": "F_C, S = 1", "note": "on the hexagonal site of Si and the quasi-cubic site of C", "HSE06": -15.2, "DD-PBE0": -14.1, "r²SCAN": -13.0, "PBEsol": -12.4}, {"member": "Ge_Si, S = 1/2", "note": "on the hexagonal site of Si and the quasi-cubic site of Si", "HSE06": -23.5, "DD-PBE0": -21.4, "r²SCAN": -20.5, "PBEsol": -19.2}, {"member": "H_i, S = 1", "note": "on the quasi-cubic site of Si", "HSE06": -13.1, "DD-PBE0": -12.4, "r²SCAN": -11.1, "PBEsol": -11.4}, {"member": "Mg_Si, S = 1/2", "note": "on the hexagonal site of Si and the quasi-cubic site of Si; averaged over more symmetry than its spin has in this cell", "HSE06": 130.0, "DD-PBE0": 114.0, "r²SCAN": 145.0, "PBEsol": 84.1}, {"member": "P_C, S = 1", "note": "on the quasi-cubic site of C and the quasi-cubic site of Si", "HSE06": -12.6, "DD-PBE0": -11.9, "r²SCAN": -10.5, "PBEsol": -10.7}, {"member": "P_Si, S = 1", "note": "on the quasi-cubic site of Si and the quasi-cubic site of Si", "HSE06": -14.6, "DD-PBE0": -14.0, "r²SCAN": -12.5, "PBEsol": -13.0}, {"member": "S_C, S = 3/2", "note": "on the quasi-cubic site of C and the quasi-cubic site of Si. In PBEsol this coupling differs between the one k-point and a mesh by 12% of the larger.", "HSE06": -11.2, "DD-PBE0": -9.36, "r²SCAN": -8.47, "PBEsol": -6.11}, {"member": "Si_C, S = 1/2", "note": "on the quasi-cubic site of C and the quasi-cubic site of Si; averaged over more symmetry than its spin has in this cell", "HSE06": -22.4, "DD-PBE0": -18.3, "r²SCAN": -22.9, "PBEsol": -13.6}, {"member": "v_C, S = 1/2", "note": "on the hexagonal site of C and the hexagonal site of Si", "HSE06": -25.1, "DD-PBE0": -20.6, "r²SCAN": -18.2, "PBEsol": -13.9}], "agreement": {"margin": 1.0, "all methods": {"on_each_member's_sign": {"agree": 14, "disagree": 0}, "on_each_pair's_order": {"agree": 74, "disagree": 4, "too_close_to_tell": 13}}, "DD-PBE0 against HSE06": {"on_each_member's_sign": {"agree": 14, "disagree": 0}, "on_each_pair's_order": {"agree": 83, "disagree": 0, "too_close_to_tell": 8}, "mean_difference": -0.326, "mean_absolute_difference_as_percent_of_the_mean_size": 10.9, "mean_absolute_difference_in_changes_between_members_as_percent_of_their_mean_size": 12.0}, "r²SCAN against HSE06": {"on_each_member's_sign": {"agree": 14, "disagree": 0}, "on_each_pair's_order": {"agree": 81, "disagree": 3, "too_close_to_tell": 7}, "mean_difference": 6.08, "mean_absolute_difference_as_percent_of_the_mean_size": 16.4, "mean_absolute_difference_in_changes_between_members_as_percent_of_their_mean_size": 14.9}, "PBEsol against HSE06": {"on_each_member's_sign": {"agree": 14, "disagree": 0}, "on_each_pair's_order": {"agree": 76, "disagree": 2, "too_close_to_tell": 13}, "mean_difference": -2.35, "mean_absolute_difference_as_percent_of_the_mean_size": 30.6, "mean_absolute_difference_in_changes_between_members_as_percent_of_their_mean_size": 34.7}}}, {"quantity": "the principal hyperfine coupling of ²⁹Si, for the shell and along the axis where it's largest in HSE06, in MHz", "methods_and_checks": ["These are calculated by DFT in VASP, in HSE06, a dielectric-dependent PBE0, r²SCAN and PBEsol, all at HSE06's static structure, with no spin–orbit coupling. Even in the hybrids, a small isotropic part can be off by tens of per cent or more for that reason, as each record's tests on radicals show. Each cell has one k-point. For the same spin density a coupling goes as 1/S. Against measured couplings, HSE06's median error in size was 7% for nuclei other than transition-metal guests' own, which passed our check, and 39% for those, which missed it: d³ and d⁵ ions were too small, and the d⁷ and d⁸ ions of Co, Ni and Cu too large."], "members": [{"member": "As_Si, S = 1", "note": "on the hexagonal site of Si and the quasi-cubic site of Si", "HSE06": -20.0, "DD-PBE0": -21.6, "r²SCAN": -23.2, "PBEsol": -25.0}, {"member": "Be_Si, S = 1/2", "note": "on the hexagonal site of Si and the quasi-cubic site of Si. In PBEsol this coupling differs between the one k-point and a mesh by 14% of the larger.", "HSE06": 29.9, "DD-PBE0": 26.5, "r²SCAN": 27.8, "PBEsol": 18.1}, {"member": "C_Si, S = 1/2", "note": "on the quasi-cubic site of Si and the quasi-cubic site of Si", "HSE06": -40.0, "DD-PBE0": -43.0, "r²SCAN": -46.6, "PBEsol": -50.0}, {"member": "C_i, S = 1/2", "note": "on the quasi-cubic site of Si", "HSE06": -76.6, "DD-PBE0": -90.1, "r²SCAN": -105.0, "PBEsol": -101.0}, {"member": "Cl_C, S = 1", "note": "on the quasi-cubic site of C and the quasi-cubic site of Si", "HSE06": -19.5, "DD-PBE0": -20.4, "r²SCAN": -20.3, "PBEsol": -22.7}, {"member": "F_C, S = 1", "note": "on the hexagonal site of Si and the quasi-cubic site of C", "HSE06": -19.8, "DD-PBE0": -20.8, "r²SCAN": -21.9}, {"member": "Ge_Si, S = 1/2", "note": "on the hexagonal site of Si and the quasi-cubic site of Si", "HSE06": -30.6, "DD-PBE0": -33.2, "r²SCAN": -36.7, "PBEsol": -40.9}, {"member": "H_i, S = 1", "note": "on the quasi-cubic site of Si", "HSE06": -21.4, "DD-PBE0": -22.5, "r²SCAN": -22.8, "PBEsol": -25.2}, {"member": "Mg_Si, S = 1/2", "note": "on the hexagonal site of Si and the quasi-cubic site of Si; averaged over more symmetry than its spin has in this cell. In PBEsol this coupling differs between the one k-point and a mesh by 14% of the larger.", "HSE06": 28.7, "DD-PBE0": 24.3, "r²SCAN": 25.7, "PBEsol": 16.2}, {"member": "P_C, S = 1", "note": "on the quasi-cubic site of C and the quasi-cubic site of Si", "HSE06": -16.4, "DD-PBE0": -17.2, "r²SCAN": -17.0, "PBEsol": -19.5}, {"member": "P_Si, S = 1", "note": "on the quasi-cubic site of Si and the quasi-cubic site of Si. In PBEsol this coupling differs between the one k-point and a mesh by 20% of the larger.", "HSE06": -19.2, "DD-PBE0": -21.2, "r²SCAN": -23.6, "PBEsol": -26.6}, {"member": "S_C, S = 3/2", "note": "on the quasi-cubic site of C and the quasi-cubic site of Si. In PBEsol this coupling differs between the one k-point and a mesh by 14% of the larger.", "HSE06": -27.4, "DD-PBE0": -28.6, "r²SCAN": -29.6, "PBEsol": -28.3}, {"member": "Si_C, S = 1/2", "note": "on the quasi-cubic site of C and the quasi-cubic site of Si; averaged over more symmetry than its spin has in this cell", "HSE06": 50.6, "DD-PBE0": 41.5, "r²SCAN": 40.5, "PBEsol": 32.1}, {"member": "v_C, S = 1/2", "note": "on the hexagonal site of C and the hexagonal site of Si", "HSE06": 278.0, "DD-PBE0": 205.0, "r²SCAN": 220.0, "PBEsol": 87.4}]}]}